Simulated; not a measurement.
{"series": "Adsorption of the compounds MCl4 on amorphous HfO₂ with 6.7 OH per nm², beyond DFT", "what_changes": "the central atom M", "about": "These values are gathered from the members' own records, and the series may have further members that aren't given here. A pair of members is compared in the methods that have both. The methods disagree on it if two put it in opposite orders, each by more than any stated margin, and it's otherwise too close to tell if one is within that margin. Signs are counted likewise. A percentage is null where the mean size is within the margin. Agreement between methods doesn't show that they're right.", "quantities": [{"quantity": "adsorption energy, in eV", "methods_and_checks": ["Plane-wave PAW DFT, with one adsorbate in a periodic slab's cell. A learned potential proposed the poses, r²SCAN+rVV10 relaxed the best, and the other functionals took its lowest structure, which they relaxed again on metals and left as it was elsewhere, so another form may be lower in them. Each value is for the lowest structure found in which the adsorbate stays whole, counted from the clean slab and the free adsorbate, and is negative for binding. A member that reacted in every start, or in effect in its lowest structure, is missing. Reactions weren't searched for and no barrier was calculated, so a member with no remark on a lower product may be only metastable too. Members can also differ in their cell, as each one's coverage shows, and unlike surfaces in their slab's thickness and in how fully they're ended. The methods beyond DFT are single points on r²SCAN+rVV10's structures. The RPA takes the whole slab and PBEsol's orbitals, and rSE adds renormalised single excitations. A CCSD(T)-corrected value is RPA+rSE's on the slab, or failing that r²SCAN+rVV10's, plus CCSD(T)'s difference from it on a capped cluster."], "members": [{"member": "SiCl4", "note": "0.8 per nm²; Cl bonded to the surface's Hf at 2.67 Å, hydrogen-bonded; the search also met a lower product of a reaction, at -2.05 eV in r²SCAN+rVV10; in r²SCAN+rVV10 its class is unchecked against measurements; in RPA+rSE its class is unchecked against measurements", "RPA+rSE": -1.38, "RPA": -1.14, "r²SCAN+rVV10": -1.48, "rev-vdW-DF2": -1.16, "RPBE-D3": -0.89, "HSE06-D3": -1.66, "ωB97M-V": -1.53}, {"member": "TiCl4", "note": "0.8 per nm²; Ti bonded to the surface's O at 1.71 Å, hydrogen-bonded, with 1 O–H bond of the slab opened, reaching below the outermost atoms; in r²SCAN+rVV10 its class is unchecked against measurements; in RPA+rSE its class is unchecked against measurements", "RPA+rSE": -2.21, "RPA": -2.07, "r²SCAN+rVV10": -2.26, "rev-vdW-DF2": -1.87, "RPBE-D3": -1.85, "HSE06-D3": -2.45, "ωB97M-V": -2.45}, {"member": "ZrCl4", "note": "0.8 per nm²; Zr bonded to the surface's O at 1.94 Å, hydrogen-bonded, with 1 O–H bond of the slab opened, reaching below the outermost atoms; in r²SCAN+rVV10 its class is unchecked against measurements; in RPA+rSE its class is unchecked against measurements", "RPA+rSE": -2.87, "RPA": -2.55, "r²SCAN+rVV10": -2.75, "rev-vdW-DF2": -2.25, "RPBE-D3": -1.97, "HSE06-D3": -2.93, "ωB97M-V": -2.86}, {"member": "HfCl4", "note": "0.8 per nm²; Hf bonded to the surface's O at 2.13 Å, hydrogen-bonded, reaching below the outermost atoms; in r²SCAN+rVV10 its class is unchecked against measurements; in RPA+rSE its class is unchecked against measurements", "RPA+rSE": -2.87, "RPA": -2.64, "r²SCAN+rVV10": -2.85, "rev-vdW-DF2": -2.36, "RPBE-D3": -2.17, "HSE06-D3": -3.03, "ωB97M-V": -3.01}], "agreement": {"margin": 0.05, "all methods": {"on_each_member's_sign": {"agree": 4, "disagree": 0}, "on_each_pair's_order": {"agree": 5, "disagree": 0, "too_close_to_tell": 1}}, "RPA against RPA+rSE": {"on_each_member's_sign": {"agree": 4, "disagree": 0}, "on_each_pair's_order": {"agree": 5, "disagree": 0, "too_close_to_tell": 1}, "mean_difference": 0.233, "mean_absolute_difference_as_percent_of_the_mean_size": 10.0, "mean_absolute_difference_in_changes_between_members_as_percent_of_their_mean_size": 10.7}, "r²SCAN+rVV10 against RPA+rSE": {"on_each_member's_sign": {"agree": 4, "disagree": 0}, "on_each_pair's_order": {"agree": 5, "disagree": 0, "too_close_to_tell": 1}, "mean_difference": -0.0025, "mean_absolute_difference_as_percent_of_the_mean_size": 3.1, "mean_absolute_difference_in_changes_between_members_as_percent_of_their_mean_size": 14.2}, "rev-vdW-DF2 against RPA+rSE": {"on_each_member's_sign": {"agree": 4, "disagree": 0}, "on_each_pair's_order": {"agree": 5, "disagree": 0, "too_close_to_tell": 1}, "mean_difference": 0.423, "mean_absolute_difference_as_percent_of_the_mean_size": 18.1, "mean_absolute_difference_in_changes_between_members_as_percent_of_their_mean_size": 26.7}, "RPBE-D3 against RPA+rSE": {"on_each_member's_sign": {"agree": 4, "disagree": 0}, "on_each_pair's_order": {"agree": 5, "disagree": 0, "too_close_to_tell": 1}, "mean_difference": 0.613, "mean_absolute_difference_as_percent_of_the_mean_size": 26.3, "mean_absolute_difference_in_changes_between_members_as_percent_of_their_mean_size": 35.7}, "HSE06-D3 against RPA+rSE": {"on_each_member's_sign": {"agree": 4, "disagree": 0}, "on_each_pair's_order": {"agree": 5, "disagree": 0, "too_close_to_tell": 1}, "mean_difference": -0.185, "mean_absolute_difference_as_percent_of_the_mean_size": 7.9, "mean_absolute_difference_in_changes_between_members_as_percent_of_their_mean_size": 14.4}, "ωB97M-V against RPA+rSE": {"on_each_member's_sign": {"agree": 4, "disagree": 0}, "on_each_pair's_order": {"agree": 5, "disagree": 0, "too_close_to_tell": 1}, "mean_difference": -0.13, "mean_absolute_difference_as_percent_of_the_mean_size": 5.8, "mean_absolute_difference_in_changes_between_members_as_percent_of_their_mean_size": 14.8}}}]}